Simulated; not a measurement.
{"series": "added HCl (2/3 for each (1×1) cell), on bare (-111) faces of the class: oxide", "what_changes": "the material, and with it the slab's cell and thickness", "about": "These values are gathered from the members' own records, and the series may have further members that aren't given here. A pair of members is compared in the methods that have both. The methods disagree on it if two put it in opposite orders, each by more than any stated margin, and it's otherwise too close to tell if one is within that margin. Signs are counted likewise. A percentage is null where the mean size is within the margin. Agreement between methods doesn't show that they're right.", "quantities": [{"quantity": "the mean energy of HCl(g) → HCl(surface, split or whole), in eV", "methods_and_checks": ["r²SCAN+rVV10, on the lowest structures that a search on learned potentials and DFT's relaxations found. A mean or a change counts from the starting surface. RPBE, rev-vdW-DF2 and HSE06 are single points on the r²SCAN+rVV10 structures and lattice, and of those only rev-vdW-DF2 has dispersion. The cell keeps the untreated lattice, so a modified layer can be strained. Energies have no zero-point, thermal or spin–orbit terms, and none is a barrier. These values haven't been checked against measurements."], "members": [{"member": "bare monoclinic HfO₂(-111), at 1.5 per nm²", "note": "The added atoms lie on the surface, and break none of its back bonds. Still whole: 0 of the 2 HCl.", "r²SCAN+rVV10": -2.22, "RPBE": -1.23, "rev-vdW-DF2": -1.92, "HSE06": -1.84}, {"member": "bare monoclinic ZrO₂(-111), at 1.5 per nm²", "note": "The added atoms lie on the surface, and break none of its back bonds. Still whole: 0 of the 2 HCl.", "r²SCAN+rVV10": -2.16, "RPBE": -1.17, "rev-vdW-DF2": -1.88, "HSE06": -1.78}], "agreement": {"margin": 0.03, "all methods": {"on_each_member's_sign": {"agree": 2, "disagree": 0}, "on_each_pair's_order": {"agree": 1, "disagree": 0}}, "RPBE against r²SCAN+rVV10": {"on_each_member's_sign": {"agree": 2, "disagree": 0}, "on_each_pair's_order": {"agree": 1, "disagree": 0}, "mean_difference": 0.99, "mean_absolute_difference_as_percent_of_the_mean_size": 45.2, "mean_absolute_difference_in_changes_between_members_as_percent_of_their_mean_size": 0.0}, "rev-vdW-DF2 against r²SCAN+rVV10": {"on_each_member's_sign": {"agree": 2, "disagree": 0}, "on_each_pair's_order": {"agree": 1, "disagree": 0}, "mean_difference": 0.29, "mean_absolute_difference_as_percent_of_the_mean_size": 13.2, "mean_absolute_difference_in_changes_between_members_as_percent_of_their_mean_size": 33.3}, "HSE06 against r²SCAN+rVV10": {"on_each_member's_sign": {"agree": 2, "disagree": 0}, "on_each_pair's_order": {"agree": 1, "disagree": 0}, "mean_difference": 0.38, "mean_absolute_difference_as_percent_of_the_mean_size": 17.4, "mean_absolute_difference_in_changes_between_members_as_percent_of_their_mean_size": 0.0}}}, {"quantity": "the rise of the vacuum level over the slab's inside, in eV", "methods_and_checks": ["r²SCAN+rVV10, on the lowest structures that a search on learned potentials and DFT's relaxations found. A mean or a change counts from the starting surface. RPBE, rev-vdW-DF2 and HSE06 are single points on the r²SCAN+rVV10 structures and lattice, and of those only rev-vdW-DF2 has dispersion. The cell keeps the untreated lattice, so a modified layer can be strained. Energies have no zero-point, thermal or spin–orbit terms, and none is a barrier. These values haven't been checked against measurements."], "members": [{"member": "bare monoclinic HfO₂(-111), at 1.5 per nm²", "r²SCAN+rVV10": 0.12, "RPBE": 0.16, "rev-vdW-DF2": 0.11, "HSE06": 0.13}, {"member": "bare monoclinic ZrO₂(-111), at 1.5 per nm²", "r²SCAN+rVV10": 0.17, "RPBE": 0.21, "rev-vdW-DF2": 0.15, "HSE06": 0.17}], "agreement": {"margin": 0.03, "all methods": {"on_each_member's_sign": {"agree": 2, "disagree": 0}, "on_each_pair's_order": {"agree": 1, "disagree": 0}}, "RPBE against r²SCAN+rVV10": {"on_each_member's_sign": {"agree": 2, "disagree": 0}, "on_each_pair's_order": {"agree": 1, "disagree": 0}, "mean_difference": 0.04, "mean_absolute_difference_as_percent_of_the_mean_size": 27.6, "mean_absolute_difference_in_changes_between_members_as_percent_of_their_mean_size": 0.0}, "rev-vdW-DF2 against r²SCAN+rVV10": {"on_each_member's_sign": {"agree": 2, "disagree": 0}, "on_each_pair's_order": {"agree": 1, "disagree": 0}, "mean_difference": -0.015, "mean_absolute_difference_as_percent_of_the_mean_size": 10.3, "mean_absolute_difference_in_changes_between_members_as_percent_of_their_mean_size": 20.0}, "HSE06 against r²SCAN+rVV10": {"on_each_member's_sign": {"agree": 2, "disagree": 0}, "on_each_pair's_order": {"agree": 1, "disagree": 0}, "mean_difference": 0.005, "mean_absolute_difference_as_percent_of_the_mean_size": 3.4, "mean_absolute_difference_in_changes_between_members_as_percent_of_their_mean_size": 20.0}}}]}